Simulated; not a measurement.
{"property": "binding of a point defect to a dislocation", "host": "Ta", "host_structure": "bcc", "dislocation": "1/2⟨111⟩ screw dislocation", "burgers_vector": "1/2⟨111⟩, 2.84 Å long", "line": "⟨111⟩", "defect": "Ga in place of Ta", "series": ["Substitutes for Ta, and its vacancy, at the 1/2⟨111⟩ screw dislocation in Ta, by defect", "Ga in place of Ta at the dislocations of Ta, by dislocation", "Substitutional Ga at the 1/2⟨111⟩ screw dislocation in bcc elements, by host"], "definition": "The defect's energy in the perfect crystal less that at its best place found at the core, each over the same cell without it, so that a positive value means attraction. The defect is defined by the atoms added and removed, and may take any shape.", "cell": "A periodic cell of 405 atoms, 8.5 Å long along the line, has two straight dislocations of opposite sign. Each lies 20 Å from the nearest other, and the cell was strained to cancel its mean normal stresses across the line, which leaves shear stresses of up to 0.2 GPa. One dislocation takes the defect.", "method": "Plane-wave PAW DFT in our DFT code, at 0 K, with no vibrations or spin–orbit coupling. Every run has a cutoff of 330 eV (the middle of its fade, and below the program's default for many elements), with our DFT code's larger frozen core for Ta, and Gaussian smearing of 0.25 eV. PBEsol relaxed the structures, at its own lattice. The values in r²SCAN and RPBE are single points on those, scaled to each one's own volume. Each supercell's energy follows our DFT code's search for lower electronic states, magnetic ones included. The reference is a perfect supercell of 216 atoms with the same length along the line. Forces are under 0.02 eV/Å, with the atoms over 11 Å across the line from the defect held, on a 1×1×2 k-mesh that is shifted by a quarter step. Half-shifted meshes of 2×2×7 and 3×3×7 in the two cells, run from the same moments with no new search, change PBEsol's binding by -0.03 eV, which is added to each method's value. They also decide between places within 0.08 eV.", "search": "At the core the learned potential PET-MAD made 29 relaxations, from unlike sites and from random leaps. DFT relaxed 5 structures: the lowest of those and some sites picked for their strain or bonding. The perfect crystal was searched likewise, with 1 in DFT.", "known_errors": "This kind of calculation narrowly missed its check against measurements. r²SCAN gave 9 of 13 bindings within a factor of 1.5 (median error 18%), while H in Al, N in Fe, O in Ta and Ag in Al were 36 to 70% too weak. Differences between like cases had 13 of 16 signs right, but a median error of 53%, where 50% was allowed. That covers only the hosts Al, Fe, Ni, Cu, Ag, Ta and W. In a test with embedded-atom potentials, this cell bound a vacancy 1% more strongly in W and 7% more strongly in Fe than a cell over twice as wide. In 5 DFT repeats, a line at least half as long again changed the binding by 0.015 eV (3%) on average. In 11 random cases, a search twice as wide and from another seed changed none by over 0.03 eV (3%). On nine bindings in Al, Cu, Mo and W, eight of them in smaller cells, r²SCAN in VASP differed by 0.012 eV (2%) on average, and by at most 0.035 eV (9%). On 27 in Al, Nb and Ta it differed by 0.029 eV (4%) on average, and most for Fe, whose moments differed too: by 0.12 eV (14%) in Ta, and by 0.23 eV in Nb, where our DFT code found no binding. In 58 tests of r²SCAN, PBEsol and RPBE on small cells, these settings gave forces within 0.5% of those at 600 eV with the default cores.", "binding_energy_eV": {"PBEsol": 0.32, "r²SCAN": 0.35, "RPBE": 0.33}, "agreement": "All find attraction. They span 0.03 eV, or 9% of their mean size.", "by_place": {"about": "PBEsol's binding at each unlike place that it relaxed, on the relaxations' mesh, plus the finer meshes' change of the best place's binding. So the other rows can be 0.1 eV off.", "columns": ["x from the core's middle (Å)", "y", "the clean site's volume (% over the crystal's)", "nearest atoms", "binding (eV)"], "rows": [[2.6, 1.5, 0.6, "12 Ta at 2.74–3.25 Å", 0.32], [-0.4, 1.5, 2.5, "12 Ta at 2.74–3.25 Å", 0.22], [-1.6, -1.1, 2.4, "12 Ta at 2.74–3.26 Å", 0.18], [-1.5, -5.7, -0.3, "13 Ta at 2.79–3.37 Å", -0.03], [-9.6, -10.2, 0.1, "14 Ta at 2.84–3.31 Å", -0.03, "between the dislocations"]]}, "structures_in_PBEsol": {"about": "Of the main states. Atoms are given in Å from the guest, with z along the line, and at the core y normal to {110}. The crystal's nearest neighbours are 2.84 Å apart. A Löwdin charge depends on its basis, and suits only a comparison of the two places.", "clean_core": {"atoms_unlike_the_crystal's_by_common_neighbour_analysis_in_2.84_ang_of_line": {"other": 3}}, "at_the_core": {"ang_from_the_core's_middle": 3.0, "clean_site's_Voronoi_volume_percent_over_the_crystal's": 0.6, "nearest_atoms": "12 Ta at 2.74–3.25 Å", "ang_off_its_site": 0.12, "host_atoms_that_moved_over_0.3_bonds": 0, "Lowdin_charge_e": -0.78, "moment_added_to_the_cell_muB": 0.0, "atoms": ["Ga 0.00 0.00 0.00", "Ta 1.25 2.29 -0.85", "Ta 2.60 -0.07 0.86", "Ta -0.17 -0.06 2.79", "Ta -0.14 -0.11 -2.79", "Ta -2.80 -0.06 -0.33", "Ta -1.46 -2.38 0.36", "Ta 1.13 -2.39 -1.33", "Ta -1.50 2.18 1.33", "Ta -1.46 2.19 -1.52", "Ta 1.16 -2.36 1.53", "Ta 2.54 -0.08 -1.99", "Ta 1.21 2.24 2.01", "Ta -1.56 -2.52 -2.51", "Ta -2.96 -0.08 2.54"]}, "in_the_perfect_crystal": {"nearest_atoms": "14 Ta at 2.84–3.29 Å", "ang_off_its_site": 0.0, "host_atoms_that_moved_over_0.3_bonds": 0, "Lowdin_charge_e": -0.78, "moment_added_to_the_cell_muB": 0.0, "atoms": ["Ga 0.00 0.00 0.00", "Ta 0.00 0.00 2.84", "Ta 0.00 0.00 -2.84", "Ta 1.35 -2.33 -0.96", "Ta -1.35 2.33 0.95", "Ta -2.69 0.01 -0.95", "Ta 2.69 0.00 0.95", "Ta -1.35 -2.33 0.96", "Ta 1.35 2.33 -0.96", "Ta -1.34 -2.32 -1.89", "Ta 1.34 2.32 1.89", "Ta 1.34 -2.32 1.89", "Ta -1.33 2.32 -1.89", "Ta -2.68 0.00 1.90", "Ta 2.68 0.00 -1.90"]}}, "run_times": ["PBEsol relaxation of the host alone in the dipole's cell, with a search for lower electronic states, in our DFT code (405 atoms): 93 s on one H100.", "a search of a defect's sites and shapes, with the learned potential PET-MAD, 2 runs (216 to 405 atoms): 68 to 85 s each on 16 vCPUs (AMD EPYC).", "PBEsol relaxation of the defect in the dipole's cell, with a search for lower electronic states, in our DFT code, 5 runs (405 atoms): 81 to 92 s each on one H100.", "PBEsol single point of the host alone in the dipole's cell, on a finer mesh, in our DFT code (405 atoms): 29 s on one H200.", "PBEsol single point of the defect in the dipole's cell, on a finer mesh, in our DFT code (405 atoms): 29 s on one H100.", "r²SCAN single point of the defect in the dipole's cell, with a search for lower electronic states, in our DFT code (405 atoms): 126 s on one H100.", "r²SCAN single point of the host alone in the dipole's cell, with a search for lower electronic states, in our DFT code (405 atoms): 117 s on one H200.", "RPBE single point of the defect in the dipole's cell, with a search for lower electronic states, in our DFT code (405 atoms): 68 s on one H100.", "RPBE single point of the host alone in the dipole's cell, with a search for lower electronic states, in our DFT code (405 atoms): 63 s on one H200.", "PBEsol relaxation of the host alone in the perfect supercell, with a search for lower electronic states, in our DFT code (216 atoms): 680 s on 16 vCPUs (AMD EPYC).", "PBEsol relaxation of the defect in the perfect supercell, with a search for lower electronic states, in our DFT code (216 atoms): 29 s on one H100.", "PBEsol single point of the host alone in the perfect supercell, on a finer mesh, in our DFT code (216 atoms): 20 s on one H200.", "PBEsol single point of the defect in the perfect supercell, on a finer mesh, in our DFT code (216 atoms): 19 s on one H100.", "r²SCAN single point of the defect in the perfect supercell, with a search for lower electronic states, in our DFT code (216 atoms): 42 s on one H100.", "r²SCAN single point of the host alone in the perfect supercell, with a search for lower electronic states, in our DFT code (216 atoms): 1,587 s on 16 vCPUs (AMD EPYC).", "RPBE single point of the defect in the perfect supercell, with a search for lower electronic states, in our DFT code (216 atoms): 25 s on one H100.", "RPBE single point of the host alone in the perfect supercell, with a search for lower electronic states, in our DFT code (216 atoms): 688 s on 16 vCPUs (AMD EPYC)."]}